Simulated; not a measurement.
{"formula": "RaLa2MnS5", "space_group": "I4/mcm", "property": "magnetic ground state among collinear orders", "method": {"name": "r²SCAN+rVV10", "program": "dft", "known_error": "On insulators without a U in our tests, it told rightly whether a magnet has a net moment or is an antiferromagnet in 124 of 135, missed measured ordered moments by 0.4 μB on average, and gave an order to 9 of 22 that really have none."}, "notes": ["The moments are spins alone, and a site's is that within a sphere whose radius is about 0.4 of its atom's shortest bond.", "A label such as S2 counts that element's sites, in the structure's order.", "The values with spin–orbit coupling rest on a further run, with no atom moved and the spins started along c. All the others leave it out.", "Nearly all the compounds of Ra from which the hull is built are copies of like elements' compounds, so a missing competing phase is likelier than usual.", "Without a U, the gap in r²SCAN+rVV10 of a compound with moments on an open d shell can be several times too narrow."], "caution": "Some of these results are doubtful; see the notes after them.", "values": {"magnetic_order": "antiferromagnetic", "kind_of_order_is_decided_in_this_method": true, "net_moment_μB_per_formula_unit": 0.0, "site_moments_μB": {"Mn": [3.99, -3.99], "S2": [0.03, -0.03]}, "with_spin_orbit": {"sizes_of_spin_moments_μB": {"Mn": 3.99}}, "without_it_on_the_same_k_points": {"sizes_of_spin_moments_μB": {"Mn": 3.99}}, "list_of_orders": [{"order": "the ground state's order (spins opposed in all of the Mn–Mn pairs at 5.68 Å and all at 6.92 Å)", "energy_meV_per_magnetic_atom": -26}, {"order": "spins opposed in half of the Mn–Mn pairs at 5.68 Å and all at 6.92 Å", "energy_meV_per_magnetic_atom": -17.9}, {"order": "spins opposed in none of the Mn–Mn pairs at 5.68 Å and all at 6.92 Å", "energy_meV_per_magnetic_atom": -13.7}, {"order": "spins opposed in half of the Mn–Mn pairs at 5.68 Å and half at 6.92 Å", "energy_meV_per_magnetic_atom": -13.1}, {"order": "parallel spins", "energy_meV_per_magnetic_atom": 0}]}, "structure": {"cell": {"a": 8.026, "c": 13.847}, "sites": [["Ra", "4a", 0, 0, 0.25], ["La", "8h", 0.1625, 0.6625, 0], ["Mn", "4b", 0, 0.5, 0.25], ["S", "4c", 0, 0, 0], ["S", "16l", 0.15, 0.65, 0.3658]], "relaxed_in": "r²SCAN+rVV10", "starting_structure": "a guess, made by putting other elements into another crystal's structure, with its cell estimated from like compounds, by learned potentials and a fit to DFT's volumes"}, "ground_state": {"method": "r²SCAN+rVV10", "program": "dft", "energy_above_hull_meV_per_atom": 0}, "notes_on_the_results": {"notes": ["By their coarse meshes of k-points, the list's energies can be several meV off.", "Spins are opposed in all of the Mn–Mn pairs at 5.68 Å and in all at 6.92 Å. The spins form alternating (101) layers, 3.5 Å apart.", "This is the lowest state found from seven collinear starts. The list's distances and energies, per Mn, are from rougher runs with fewer k-points, on the structure relaxed from parallel spins. With the full k-points, and relaxed only where that promised a gain, this state lies 26 meV per Mn below parallel spins. Relaxing this order promised next to no gain, so its structure is the one to which the parallel start relaxed. The list leaves out further states, from −11.5 up."]}}